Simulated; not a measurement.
{"formula": "Lu11Y5O24", "space_group": "P1", "property": "elastic stiffness", "method": {"name": "r²SCAN, from the stresses under strains of about 1% with the atoms relaxed, at 0 K", "program": "dft", "known_error": "In our tests of r²SCAN on semiconductors and insulators without moments, the bulk modulus was typically 6% from the measured one (167 crystals), and the shear modulus 4%, mostly too high (57)."}, "notes": ["The constants are the independent ones, in Voigt's notation, with x along a and y in the plane of a and b.", "The first three moduli are a polycrystal's, as Hill's means of Reuss's and Voigt's bounds, and they give the sound speeds and the Debye temperature. The hydrostatic bulk modulus is a single crystal's, in the limit of zero pressure. The minimum conductivity is Cahill's estimate of what vibrations alone would carry in the same solid fully disordered, at high temperature, and isn't the crystal's.", "An elastically stable crystal can still have unstable vibrations.", "The remaining notes are on the crystal's structure and ground state.", "The gap in r²SCAN is typically 20 to 30% too narrow, by our tests."], "values": {"bulk_modulus_GPa": 159, "shear_modulus_GPa": 71.7, "young_modulus_GPa": 187, "poisson_ratio": 0.3, "elastically_stable": true, "elastic_constants_GPa": {"C11": 264, "C12": 106, "C13": 105, "C22": 258, "C23": 111, "C33": 259, "C44": 73.5, "C55": 67.5, "C66": 67.8, "C14": -0.4, "C15": 0.0, "C16": -0.2, "C24": 0.2, "C25": 0.3, "C26": -9.3, "C34": -0.1, "C35": 0.3, "C36": 9.9, "C45": 9.4, "C46": 0.0, "C56": -0.2}, "density_g_per_cm3": 8.04, "hydrostatic_bulk_modulus_GPa": 159, "bulk_modulus_bounds_GPa": [159, 159], "shear_modulus_bounds_GPa": [71.0, 72.4], "universal_anisotropy_index": 0.09, "bulk_over_shear_modulus": 2.21, "young_moduli_along_x_y_z_GPa": [204, 192, 193], "linear_compressibilities_along_x_y_z_per_TPa": [2.1, 2.1, 2.1], "longitudinal_sound_speed_km_per_s": 5.62, "transverse_sound_speed_km_per_s": 2.99, "mean_sound_speed_km_per_s": 3.34, "debye_temperature_K": 410, "minimum_lattice_thermal_conductivity_W_per_m_K": 1.1}, "structure": {"cell": {"a": 9.028, "b": 9.042, "c": 9.042, "alpha": 109.52, "beta": 109.45, "gamma": 109.41}, "sites": [["Lu", "1a", 0, 0, 0], ["Lu", "1a", 0.0011, 0.5001, 0.5024], ["Lu", "1a", 0.2473, 0.7806, 0.0295], ["Lu", "1a", 0.2516, 0.2852, 0.5383], ["Lu", "1a", 0.2836, 0.0335, 0.8172], ["Lu", "1a", 0.4664, 0.7502, 0.7844], ["Lu", "1a", 0.4975, 0.5643, 0.0638], ["Lu", "1a", 0.5005, 0.0684, 0.5697], ["Lu", "1a", 0.7168, 0.5331, 0.7526], ["Lu", "1a", 0.7489, 0.2827, 0.0324], ["Lu", "1a", 0.9661, 0.2509, 0.7842], ["Y", "1a", 0.0339, 0.817, 0.2834], ["Y", "1a", 0.2164, 0.5323, 0.2506], ["Y", "1a", 0.5319, 0.3139, 0.2836], ["Y", "1a", 0.7507, 0.7838, 0.5354], ["Y", "1a", 0.782, 0.0338, 0.3151], ["O", "1a", 0.0173, 0.0608, 0.2639], ["O", "1a", 0.0237, 0.297, 0.58], ["O", "1a", 0.0246, 0.0268, 0.7646], ["O", "1a", 0.2058, 0.7514, 0.7604], ["O", "1a", 0.2162, 0.511, 0.9873], ["O", "1a", 0.2408, 0.0475, 0.5705], ["O", "1a", 0.2627, 0.5223, 0.5055], ["O", "1a", 0.2792, 0.0501, 0.0736], ["O", "1a", 0.2978, 0.8201, 0.3049], ["O", "1a", 0.4773, 0.2723, 0.4947], ["O", "1a", 0.4794, 0.5434, 0.3032], ["O", "1a", 0.4898, 0.5122, 0.8064], ["O", "1a", 0.5093, 0.3142, 0.0184], ["O", "1a", 0.5163, 0.8237, 0.0618], ["O", "1a", 0.5225, 0.0112, 0.7949], ["O", "1a", 0.707, 0.0151, 0.5266], ["O", "1a", 0.7184, 0.7952, 0.7774], ["O", "1a", 0.7416, 0.2423, 0.2598], ["O", "1a", 0.7616, 0.3286, 0.8081], ["O", "1a", 0.7771, 0.7694, 0.2894], ["O", "1a", 0.7957, 0.5537, 0.5498], ["O", "1a", 0.9762, 0.5524, 0.2741], ["O", "1a", 0.9786, 0.7385, 0.9979], ["O", "1a", 0.9841, 0.2467, 0.0408]], "relaxed_in": "r²SCAN", "starting_structure": "a guess, made by putting other elements into another crystal's structure, and relaxing or resizing it with learned potentials"}, "ground_state": {"method": "r²SCAN", "program": "dft", "energy_above_hull_meV_per_atom": 3, "magnetic_order": "none"}, "run_times": {"this_property": ["r²SCAN relaxation in a fixed cell for the elastic constants, 13 runs (40 atoms, 48 k-points): from 61 s to 2.7 min (both of those: 4 steps) on 16 vCPUs, summing to 27 min."]}}